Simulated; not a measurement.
{"formula": "Li2CeS3", "space_group": "C2/m", "property": "effective masses", "method": {"name": "r²SCAN without spin–orbit coupling or phonons, as the bare bands' conductivity masses, averaged over each edge's carriers at 300 K", "program": "The DFT code and BoltzTraP2 26.3.1"}, "notes": ["A carrier's mass is the harmonic mean over directions.", "The distance to the next band is the least at one k-point, among the states within 0.1 eV of the edge.", "A density-of-states mass gives the effective density of states at 300 K, and can lie under the conductivity mass where a band isn't parabolic.", "Values are capped at 50 mₑ. A heavier mass is only rough, and the interpolation's noise can make it far too light.", "Coordinates of k are in the reciprocal axes of the conventional cell.", "The remaining notes are on the crystal's structure and ground state.", "r²SCAN leaves the 4f electron of trivalent Ce at the Fermi level, which can make an insulator a metal. A partly filled 4f shell has several states in r²SCAN, and a calculation can end in one that is up to 0.1 eV per atom above the lowest.", "The gap in r²SCAN is typically 20 to 30% too narrow, by our tests."], "caution": "Some of these results are doubtful; see the notes after them.", "values": {"electron_mass_mₑ": "over 50", "electron_masses_by_direction_mₑ": {"along b": 49, "along a": 50, "normal to the ab plane": "over 50"}, "electron_density_of_states_mass_mₑ": 29, "effective_density_of_conduction_states_at_300_K_per_cm3": 3.8e+21, "conduction_bottom_at": "zone-boundary point k = (0, 0, 0.5)", "distance_to_the_next_conduction_band_eV": 0.0, "hole_mass_mₑ": 2.2, "hole_masses_by_direction_mₑ": {"at 2° from [101]": 1.8, "along [10−1]": 2.2, "along b": 2.7}, "hole_density_of_states_mass_mₑ": 9.5, "effective_density_of_valence_states_at_300_K_per_cm3": 7.3e+20, "valence_top_at": "zone-boundary point k = (0.5, 0.5, −0.5)", "distance_to_the_next_valence_band_eV": 0.0}, "structure": {"cell": {"a": 6.8, "b": 11.753, "c": 6.506, "beta": 110.47}, "sites": [["Li", "2a", 0, 0, 0], ["Li", "2d", 0, 0.5, 0.5], ["Li", "4g", 0, 0.3358, 0], ["Ce", "4h", 0, 0.1668, 0.5], ["S", "4i", 0.2437, 0, 0.7534], ["S", "8j", 0.247, 0.1696, 0.2514]], "relaxed_in": "r²SCAN", "starting_structure": "a guess, made by putting other elements into another crystal's structure, and relaxing or resizing it with learned potentials"}, "ground_state": {"method": "r²SCAN", "program": "dft", "energy_above_hull_meV_per_atom": 18, "magnetic_order": "none"}, "notes_on_the_results": {"notes": ["Electrons, whose edge lies at the zone-boundary point k = (0, 0, 0.5): 48.9 mₑ along b, 49.8 along a and 370 normal to the ab plane, with a harmonic mean of 69. Their density-of-states mass, with all bands and valleys, is 28.5 mₑ. At the edge's own wavevector, the next band lies 0.09 eV higher. Among the states within 0.1 eV of the edge, that vertical distance falls to zero.", "The valence band comes within 0.02 eV of its top at the zone-boundary point k = (0, 0, 0.5) too.", "HSE06 puts the conduction bottom near k = (0.25, 0.25, 0.25), so the electrons' masses may differ from these.", "HSE06 puts the valence top at zone-boundary point k = (0, 1, 0), so the holes' masses may differ from these.", "The conduction band may be cerium's 4f, which r²SCAN misplaces.", "The remaining notes are on the crystal's structure and ground state.", "Its Ce comes out tetravalent, with no moment, which is doubtful in a compound without N, O, F or Cl: in our tests Ce was trivalent in all 30 such compounds that had a gap and a measured structure, though most of their formulas ask for that. So the real crystal, if it exists, may have moments on Ce, and then a narrower gap or none, whatever the method's usual error."], "on_the_method": {"known_error": "We have no test on bands as narrow as its electrons', whose masses depend strongly on the functional, and whose real carriers often hop as small polarons."}}, "run_times": {"this_property": ["r²SCAN single point with band energies, 5 runs (12 atoms, 36 k-points): from 10 s (bands at 266 k-points) to 21 s (bands at 293 k-points) on 16 vCPUs (Intel Xeon), summing to 76 s.", "r²SCAN single point with band energies (12 atoms, 36 k-points, bands at 1 k-point): 7 s on 4 vCPUs (Intel Xeon).", "BoltzTraP2, band interpolation and Boltzmann transport (12 atoms, 18 bands, 599 irreducible k-points): 13 s on 4 vCPUs (AMD EPYC).", "Together these used 22 vCPU-minutes."]}}